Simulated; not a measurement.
{"formula": "MgNi4Ga8", "space_group": "I4/mmm", "property": "plasma frequency and Fermi velocity", "method": {"name": "r²SCAN", "program": "The DFT code and BoltzTraP2 26.3.1", "known_error": "In our tests on 28 metals, its plasma frequencies missed the measured ones by 13% in the median and were mostly too high, most of all in the magnets Fe and FeSn, at 1.7 and 2.6 times the measured."}, "notes": ["BoltzTraP2 interpolated the bands from 780 irreducible k-points. The sums over the Fermi surface are at 300 K, without spin–orbit coupling. The plasma frequency is Drude's, unscreened. All electrons are taken to have one mean free path λ, which isn't calculated. Correlations that make electrons heavier are left out."], "values": {"plasma_frequency_eV": 4.67, "rms_fermi_velocity_1e5_m_per_s": 5.38, "resistivity_times_mean_free_path_1e-16_ohm_m2": 13.5, "lowest_plasma_frequency_eV": 3.96, "highest_plasma_frequency_eV": 4.98, "resistivity_times_mean_free_path_along_best_axis_1e-16_ohm_m2": 12.1, "resistivity_times_mean_free_path_along_worst_axis_1e-16_ohm_m2": 17.6}, "structure": {"cell": {"a": 8.381, "c": 5.155}, "sites": [["Mg", "2a", 0, 0, 0], ["Ni", "8f", 0.25, 0.25, 0.25], ["Ga", "8i", 0.337, 0, 0], ["Ga", "8j", 0.2755, 0.5, 0]], "relaxed_in": "r²SCAN", "starting_structure": "a guess, made by putting other elements into a known structure and scaling its cell"}, "ground_state": {"method": "r²SCAN", "program": "dft", "energy_above_hull_meV_per_atom": 90, "magnetic_order": "none"}, "notes_on_the_results": {"notes": ["The plasma frequency is 4.98 eV in the ab plane and 3.96 along c, with a root mean square of 4.67. On their own k-mesh, these sums have 0.40 states per eV and atom at the Fermi level.", "The resistivity times λ is 12.1 × 10⁻¹⁶ Ω m² in the ab plane and 17.6 along c, with a harmonic mean of 13.5."]}, "run_times": {"this_property": ["r²SCAN single point with band energies (13 atoms, 256 k-points, bands at 51 k-points): 16 s on 4 vCPUs (AMD EPYC).", "r²SCAN single point with band energies, 6 runs (13 atoms, 256 k-points): from 9 s (bands at 120 k-points) to 24 s (bands at 780 k-points) on 16 vCPUs (AMD EPYC), summing to 1.9 min.", "BoltzTraP2, band interpolation and Boltzmann transport, 4 runs (13 atoms, 7 bands): from 5 s (51 irreducible k-points) to 9 s (780 irreducible k-points) on 4 vCPUs (Intel Xeon), summing to 31 s.", "Together these used 34 vCPU-minutes."]}}